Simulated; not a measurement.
{"material": "Pm-3m Ba₃SnO(100) on P-4m2 InGaAs₂(100) [zincblende (110)]", "family": "metals on semiconductors and insulators", "design": {"substrate": "InGaAs2", "film": "Ba3SnO", "fit": 1}, "method": "One abrupt interface between two stoichiometric slabs in vacuum, at 0 K, with the film strained to the substrate. Indices are on the axes of each space group's standard setting. Each crystal was relaxed beforehand in r²SCAN+rVV10 in VASP. The learned potential PET-MAD ranked its faces and endings, and with D3 chose the arrangement, and but for magnetic metals and some other magnets set the film's thinning and inner displacements and each slab's far face, which DFT holds as they are. r²SCAN+rVV10 in our DFT code (PAW, 480 eV, dipole correction) relaxed up to 6 Å on each side of the interface, and the same atoms of each slab alone, for up to three pairs of endings. The values are those of the pair with the highest work of separation less the cost of its two cuts, which is the potential's less what the bare slabs gain in DFT. Band edges are those of the unstrained bulk crystals in HSE06, plus any spin–orbit shift from r²SCAN in VASP, lined up by the atoms' potentials in each slab's middle, and followed to the interface along any field there.", "check_against_measurements": {"summary": "The barriers were compared with published measurements on 249 pairs, whatever face was measured and with a pair's two barriers related by its measured gap, and were 0.45 eV off for electrons and 0.53 for holes (root mean square), with the largest misses on wide gaps. Their differences between two substrates under one metal beat predicting none, though for electrons only narrowly without the gaps of over 5 eV, but those between two metals on one substrate didn't: they were 0.44 eV off against 0.38, though 70% of those measured at 0.2 eV or more had the right sign. The works were compared with those of 62 pairs, mostly from liquid drops on ceramics or glass and then raised by 28% (the median by which the solid metals' calculated surface energies exceed their liquids' measured surface tensions), and were 0.76 J/m² too high on average, most of all on nitrides, SiC and diamond, and their differences were worse than predicting none (1.04 against 0.54 J/m²). The dipole is unchecked. Where two metals' barriers were calculated to differ by 0.65 eV or more, the measured difference was typically a third of that, so a ranking of metals is the calculation's, and may not hold in real contacts. The 25 electron barriers that were calculated at 0.6 eV or less, with 1.5 eV or more for holes, were 0.5 eV too low on average. About a fifth of the library was added after this comparison: most of its magnets, ordered alloys and semimetals, every crystal of over 24 atoms, and those with Pr, Nd or a noble gas. Eleven electron barriers with those metals, seven of them Cr's, were then 0.77 eV off, or 0.43 without Cr on BN, which was 2.2 eV too low. Three more were stopped unfinished.", "properties": {"electron barrier": {"bar": "missed, with an error in a change of substrate of 0.63 eV, against a bar of 0.40 and 1.31 for predicting no change", "least_change_taken_as_resolved": "0.65 eV"}, "hole barrier": {"bar": "missed, with an error in a change of substrate of 0.80 eV, against a bar of 0.40 and 1.71 for predicting no change", "least_change_taken_as_resolved": "0.8 eV"}}, "failed": {"a barrier's change between two metals on one substrate": "an error of 0.44 eV, against a bar of 0.40 and 0.38 for predicting no change", "work of separation": "an error in a change of 1.04 J/m², against a bar of 0.45 and 0.54 for predicting no change"}}, "known_limit": "Against measurements of liquid metals on crystals with a gap, this method's works of separation did worse than predicting no change. They are those of ideal, clean faces, and can be many times the measured ones, above all on diamond, SiC and nitrides.", "warnings": ["Under this face, InGaAs₂'s ordered cell has planes with unlike shares of In and Ga, where a random alloy's are alike. So its bare levels and the values belong to this ordering and ending, and needn't be the alloy's.", "InGaAs₂ is a small ordered cell, which stands for a crystal whose mixed atoms are usually disordered. Its gap and band edges may differ from a random one's by a few tenths of an eV.", "Nothing tests how far the two crystals would react in time, or whether this interface could be grown. Other faces, endings or oxygen contents can give very different values."], "caution": "Some of these results are doubtful; see the notes after them.", "substrate": {"formula": "InGaAs2", "space_group": "P-4m2", "lattice_lengths_A": [4.129, 4.129, 5.929], "face": "(100)", "cells_in_the_ending": 1, "outer_planes_before_relaxing": "InAs, GaAs at 2.1 Å", "on_the_relaxed_bare_face": "each element's outermost atom lies at a depth of 0.0 Å for As, 0.6 Å for In and 2.2 Å for Ga", "hse06_gap_eV": 0.56, "r2scan_rvv10_gap_without_spin_orbit_coupling_eV": 0.33, "spin_orbit_coupling_included": true, "bare_ionisation_energy_eV": 4.94, "bare_electron_affinity_eV": 4.38}, "film": {"formula": "Ba3SnO", "space_group": "Pm-3m", "lattice_lengths_A": [5.438, 5.438, 5.438], "face": "(100)", "cells_in_the_ending": 1, "outer_planes_before_relaxing": "Ba₂O, BaSn at 2.7 Å", "on_the_relaxed_bare_face": "each element's outermost atom lies at a depth of 0.0 Å for Ba, 0.3 Å for O and 2.8 Å for Sn", "note": "The lattice lengths are the unstrained crystal's, and the bare levels the strained film's.", "bare_work_function_eV": 2.61}, "fit": "5 cells of Ba₃SnO(100) on 6 of InGaAs₂(100), with [02-1] along [001], in 146.9 Å² and 219 atoms; the film is strained by +1.9% and −2.5% in the plane and +0.4% along its normal", "values": {"electron_barrier_eV": -0.09, "hole_barrier_eV": 0.65, "work_of_separation_J_per_m2": 1.2, "shortest_distance_across_A": 3.17, "interface_dipole_eV": -1.68}, "standard_errors": {"work_of_separation_J_per_m2": 0.03, "electron_barrier_eV": 0.26, "hole_barrier_eV": 0.26, "interface_dipole_eV": 0.21, "shortest_distance_across_A": 0.01}, "definitions": {"electron_barrier_eV": "The substrate's conduction edge less the Fermi level.", "hole_barrier_eV": "The Fermi level less the substrate's valence edge.", "work_of_separation_J_per_m2": "The energy to part the interface into two relaxed slabs, with the film still strained.", "shortest_distance_across_A": "The shortest distance between an atom of the substrate and one of the film.", "interface_dipole_eV": "How far joining raises the film's levels against the substrate's, from where a common vacuum level puts them.", "standard_errors": "Rough allowances for tied endings, a field in a slab, charge in r²SCAN's bands or a semimetal's gap on the k-mesh. They aren't statistical, and leave out the method's own error."}, "search": ["the learned potential PET-MAD, with D3's dispersion, relaxed 32 placings of 4 pairs of endings, and has a work of separation of 1.04 J/m² for this one", "InGaAs₂ ends, before relaxing and in one cell of its face, in InAs, GaAs at 2.1 Å", "Ba₃SnO ends, before relaxing and in one cell of its face, in Ba₂O, BaSn at 2.7 Å", "InGaAs₂'s indices are on its ordered cell's axes, and its (100) is the (110) face of its parent zincblende"], "other_endings": ["in the same DFT with InGaAs₂ ending in GaAs, InAs at 2.1 Å, which ranks 0.06 J/m² behind: electron barrier −0.42 eV, hole barrier 0.98 eV, dipole −1.59 eV and work of separation 1.13 J/m², with a bare ionisation energy of 5.18 eV for InGaAs₂ and Ba–As nearest across (its joined cell's furthest atom, of Ga, moved 0.73 Å; less sure, for charge in r²SCAN's own bands and a negative barrier)", "in the same DFT with Ba₃SnO ending in BaSn, Ba₂O at 2.7 Å, which ranks 0.30 J/m² behind: electron barrier −0.04 eV, hole barrier 0.59 eV, dipole −1.34 eV and work of separation 0.89 J/m², with a bare work function of 3.01 eV for Ba₃SnO and Sn–As nearest across (its joined cell's furthest atom, of In, moved 1.05 Å; less sure, for charge in r²SCAN's own bands and a negative barrier)", "another pair of endings ties with the first, in this ranking or in the potential's alone, so its values could have come first"], "bonding": "shortest distance across 3.17 Å (Ba–As, the film's atom first); contacts within 1.17 times their covalent radii and 0.7 Å of both atoms' shortest: Ba–As 8.9 per nm² at 3.17–3.77 Å, Ba–In 7.5 per nm² at 3.36–3.89 Å", "structure": {"cell_A": [[0.0, 11.858, 0.0], [-12.386, 0.0, 0.0], [0.0, 0.0, 53.76]], "symbols": "Ga As In As Ga As In As Ga As In As Ga As In As Ga As In As Ga As In As Ga As In As Ga As In As Ga As In As Ga As In As Ga As In As Ga As In As Ga As In As Ga As In As Ga As In As Ga As In As Ga As In As Ga As In As Ga As In As Ga As In As Ga As In As Ga As In As Ga As In As Ga As In As Ga As In As Ga As In As Ga As In As Ga As In As Ga As In As Ga As In As Ga As In As Ga As In As Ga As In As Ga As In As Ga As In As Ga As In As Ba Sn Ba Ba O Ba Sn Ba Ba O Ba Sn Ba Ba O Ba Sn Ba Ba O Ba Sn Ba Ba O Ba Sn Ba Ba O Ba Sn Ba Ba O Ba Sn Ba Ba O Ba Sn Ba Ba O Ba Sn Ba Ba O Ba Sn Ba Ba O Ba Sn Ba Ba O Ba Sn Ba Ba O Ba Sn Ba Ba O Ba Sn Ba Ba O", "substrate_atoms": 144, "positions_from_the_learned_potential_A": [[-6.2, 2.57, 7.74], [-8.26, 1.47, 6.97], [-8.26, 0.03, 9.21], [-6.19, 4.35, 9.4], [-6.19, 2.94, 11.44], [-8.26, 1.56, 11.38], [-8.26, 0.0, 13.48], [-6.19, 4.33, 13.48], [-6.19, 2.96, 15.54], [-8.26, 1.6, 15.54], [-8.26, 0.0, 17.61], [-6.19, 4.33, 17.61], [-6.19, 2.96, 19.67], [-8.26, 1.6, 19.67], [-8.26, 0.0, 21.74], [-6.19, 4.33, 21.74], [-6.19, 2.96, 23.8], [-8.26, 1.6, 23.8], [-8.23, 11.85, 25.86], [-6.22, 4.35, 25.85], [-6.22, 2.93, 27.86], [-8.22, 1.52, 27.96], [-8.42, 0.25, 30.29], [-5.94, 4.27, 29.98], [-6.2, 8.5, 7.74], [-8.26, 7.4, 6.97], [-8.26, 5.96, 9.21], [-6.19, 10.27, 9.4], [-6.19, 8.87, 11.44], [-8.26, 7.49, 11.38], [-8.26, 5.93, 13.48], [-6.19, 10.26, 13.48], [-6.19, 8.89, 15.54], [-8.26, 7.53, 15.54], [-8.26, 5.93, 17.61], [-6.19, 10.26, 17.61], [-6.19, 8.89, 19.67], [-8.26, 7.53, 19.67], [-8.26, 5.93, 21.74], [-6.19, 10.26, 21.74], [-6.19, 8.89, 23.8], [-8.26, 7.53, 23.8], [-8.29, 5.97, 25.89], [-6.18, 10.23, 25.93], [-6.33, 8.91, 28.05], [-8.37, 7.55, 28.06], [-8.21, 5.42, 29.56], [-6.42, 10.09, 30.26], [-2.07, 2.57, 7.74], [-4.13, 1.47, 6.97], [-4.13, 0.03, 9.21], [-2.07, 4.35, 9.4], [-2.06, 2.94, 11.44], [-4.13, 1.56, 11.38], [-4.13, 0.0, 13.48], [-2.06, 4.33, 13.48], [-2.06, 2.96, 15.54], [-4.13, 1.6, 15.54], [-4.13, 0.0, 17.61], [-2.06, 4.33, 17.61], [-2.06, 2.96, 19.67], [-4.13, 1.6, 19.67], [-4.13, 0.0, 21.74], [-2.06, 4.33, 21.74], [-2.06, 2.96, 23.8], [-4.13, 1.6, 23.8], [-4.11, 11.86, 25.86], [-2.08, 4.33, 25.88], [-1.9, 2.99, 27.95], [-4.1, 1.66, 27.95], [-4.37, 11.44, 29.43], [-1.78, 4.29, 30.08], [-2.07, 8.5, 7.74], [-4.13, 7.4, 6.97], [-4.13, 5.96, 9.21], [-2.07, 10.27, 9.4], [-2.06, 8.87, 11.44], [-4.13, 7.49, 11.38], [-4.13, 5.93, 13.48], [-2.06, 10.26, 13.48], [-2.06, 8.89, 15.54], [-4.13, 7.53, 15.54], [-4.13, 5.93, 17.61], [-2.06, 10.26, 17.61], [-2.06, 8.89, 19.67], [-4.13, 7.53, 19.67], [-4.13, 5.93, 21.74], [-2.06, 10.26, 21.74], [-2.06, 8.89, 23.8], [-4.13, 7.53, 23.8], [-4.15, 5.93, 25.83], [-2.04, 10.26, 25.84], [-2.0, 8.9, 27.88], [-4.15, 7.65, 27.88], [-3.82, 5.61, 29.33], [-2.2, 10.16, 29.97], [-10.33, 2.57, 7.74], [-0.0, 1.47, 6.97], [-12.39, 0.03, 9.21], [-10.32, 4.35, 9.4], [-10.32, 2.94, 11.44], [-12.38, 1.56, 11.38], [0.0, 0.0, 13.48], [-10.32, 4.33, 13.48], [-10.32, 2.96, 15.54], [0.0, 1.6, 15.54], [0.0, 0.0, 17.61], [-10.32, 4.33, 17.61], [-10.32, 2.96, 19.67], [0.0, 1.6, 19.67], [0.0, 0.0, 21.74], [-10.32, 4.33, 21.74], [-10.32, 2.96, 23.8], [0.0, 1.6, 23.8], [-12.36, 11.84, 25.84], [-10.33, 4.33, 25.85], [-10.27, 2.9, 27.85], [-12.34, 1.54, 27.93], [-0.2, 0.07, 30.1], [-10.32, 4.04, 30.01], [-10.33, 8.5, 7.74], [-0.0, 7.4, 6.97], [-12.39, 5.96, 9.21], [-10.32, 10.27, 9.4], [-10.32, 8.87, 11.44], [-12.38, 7.49, 11.38], [0.0, 5.93, 13.48], [-10.32, 10.26, 13.48], [-10.32, 8.89, 15.54], [0.0, 7.53, 15.54], [0.0, 5.93, 17.61], [-10.32, 10.26, 17.61], [-10.32, 8.89, 19.67], [0.0, 7.53, 19.67], [0.0, 5.93, 21.74], [-10.32, 10.26, 21.74], [-10.32, 8.89, 23.8], [0.0, 7.53, 23.8], [-0.0, 5.95, 25.89], [-10.29, 10.25, 25.85], [-10.46, 9.04, 27.99], [-12.37, 7.49, 28.01], [-12.06, 6.14, 30.29], [-10.46, 10.26, 30.06], [-5.12, 0.82, 46.79], [-8.83, 2.01, 46.32], [-6.35, 3.2, 43.89], [-7.59, 11.5, 43.87], [-5.12, 0.83, 44.03], [-5.12, 0.83, 41.17], [-8.83, 2.01, 41.17], [-6.36, 3.2, 38.44], [-7.59, 11.5, 38.44], [-5.12, 0.83, 38.44], [-4.77, 0.9, 35.67], [-8.78, 2.07, 35.71], [-6.36, 2.81, 32.83], [-7.52, 11.34, 33.54], [-4.91, 0.83, 33.16], [-0.17, 3.2, 46.79], [-3.88, 4.38, 46.32], [-1.4, 5.57, 43.89], [-2.64, 2.01, 43.87], [-0.17, 3.2, 44.03], [-0.16, 3.2, 41.17], [-3.88, 4.38, 41.17], [-1.4, 5.57, 38.44], [-2.64, 2.01, 38.44], [-0.16, 3.2, 38.44], [-0.23, 3.06, 35.71], [-3.98, 4.4, 35.6], [-1.57, 5.54, 33.16], [-2.3, 1.92, 32.52], [-0.14, 3.11, 33.27], [-2.65, 7.94, 46.79], [-6.35, 9.13, 46.32], [-3.87, 10.32, 43.89], [-5.12, 6.76, 43.87], [-2.64, 7.94, 44.03], [-2.64, 7.94, 41.17], [-6.35, 9.13, 41.17], [-3.88, 10.31, 38.44], [-5.12, 6.75, 38.44], [-2.64, 7.94, 38.44], [-2.68, 7.98, 35.66], [-6.25, 9.06, 35.74], [-3.98, 10.22, 32.85], [-5.37, 6.71, 32.73], [-2.73, 7.89, 33.14], [-10.08, 10.31, 46.79], [-1.4, 11.5, 46.32], [-11.31, 0.83, 43.89], [-0.16, 9.13, 43.87], [-10.08, 10.31, 44.03], [-10.07, 10.31, 41.17], [-1.4, 11.5, 41.17], [-11.31, 0.83, 38.44], [-0.16, 9.12, 38.44], [-10.07, 10.31, 38.44], [-10.38, 10.11, 35.71], [-1.39, 11.46, 35.62], [-10.88, 0.96, 32.88], [-0.37, 9.16, 32.52], [-9.85, 10.37, 33.37], [-7.6, 5.57, 46.79], [-11.31, 6.76, 46.32], [-8.83, 7.95, 43.89], [-10.07, 4.38, 43.87], [-7.6, 5.57, 44.03], [-7.59, 5.57, 41.17], [-11.31, 6.76, 41.17], [-8.83, 7.94, 38.44], [-10.07, 4.38, 38.44], [-7.59, 5.57, 38.44], [-7.62, 5.72, 35.58], [-11.42, 6.73, 35.7], [-9.05, 8.2, 32.32], [-10.15, 4.6, 33.14], [-7.79, 5.96, 33.04]], "relaxed_positions_A": [[-6.2, 2.57, 7.74], [-8.26, 1.47, 6.97], [-8.26, 0.03, 9.21], [-6.19, 4.35, 9.4], [-6.19, 2.94, 11.44], [-8.26, 1.56, 11.38], [-8.26, 0.0, 13.48], [-6.19, 4.33, 13.48], [-6.19, 2.96, 15.54], [-8.26, 1.6, 15.54], [-8.26, 0.0, 17.61], [-6.19, 4.33, 17.61], [-6.19, 2.96, 19.67], [-8.26, 1.6, 19.67], [-8.26, 0.0, 21.74], [-6.19, 4.33, 21.74], [-6.19, 2.96, 23.8], [-8.26, 1.6, 23.8], [-8.23, 11.86, 25.88], [-6.24, 4.34, 25.84], [-6.21, 2.92, 27.85], [-8.23, 1.53, 27.97], [-8.41, 0.28, 30.33], [-5.93, 4.26, 29.95], [-6.2, 8.5, 7.74], [-8.26, 7.4, 6.97], [-8.26, 5.96, 9.21], [-6.19, 10.27, 9.4], [-6.19, 8.87, 11.44], [-8.26, 7.49, 11.38], [-8.26, 5.93, 13.48], [-6.19, 10.26, 13.48], [-6.19, 8.89, 15.54], [-8.26, 7.53, 15.54], [-8.26, 5.93, 17.61], [-6.19, 10.26, 17.61], [-6.19, 8.89, 19.67], [-8.26, 7.53, 19.67], [-8.26, 5.93, 21.74], [-6.19, 10.26, 21.74], [-6.19, 8.89, 23.8], [-8.26, 7.53, 23.8], [-8.31, 5.97, 25.91], [-6.19, 10.22, 25.93], [-6.33, 8.9, 28.07], [-8.4, 7.57, 28.07], [-8.18, 5.43, 29.55], [-6.43, 10.07, 30.28], [-2.07, 2.57, 7.74], [-4.13, 1.47, 6.97], [-4.13, 0.03, 9.21], [-2.07, 4.35, 9.4], [-2.06, 2.94, 11.44], [-4.13, 1.56, 11.38], [-4.13, 0.0, 13.48], [-2.06, 4.33, 13.48], [-2.06, 2.96, 15.54], [-4.13, 1.6, 15.54], [-4.13, 0.0, 17.61], [-2.06, 4.33, 17.61], [-2.06, 2.96, 19.67], [-4.13, 1.6, 19.67], [-4.13, 0.0, 21.74], [-2.06, 4.33, 21.74], [-2.06, 2.96, 23.8], [-4.13, 1.6, 23.8], [-4.12, 11.85, 25.86], [-2.09, 4.34, 25.87], [-1.91, 3.02, 27.96], [-4.09, 1.66, 27.95], [-4.38, 11.45, 29.47], [-1.76, 4.31, 30.1], [-2.07, 8.5, 7.74], [-4.13, 7.4, 6.97], [-4.13, 5.96, 9.21], [-2.07, 10.27, 9.4], [-2.06, 8.87, 11.44], [-4.13, 7.49, 11.38], [-4.13, 5.93, 13.48], [-2.06, 10.26, 13.48], [-2.06, 8.89, 15.54], [-4.13, 7.53, 15.54], [-4.13, 5.93, 17.61], [-2.06, 10.26, 17.61], [-2.06, 8.89, 19.67], [-4.13, 7.53, 19.67], [-4.13, 5.93, 21.74], [-2.06, 10.26, 21.74], [-2.06, 8.89, 23.8], [-4.13, 7.53, 23.8], [-4.17, 5.92, 25.84], [-2.04, 10.27, 25.83], [-2.03, 8.9, 27.87], [-4.17, 7.64, 27.86], [-3.81, 5.61, 29.35], [-2.21, 10.12, 29.95], [-10.33, 2.57, 7.74], [-0.0, 1.47, 6.97], [-12.39, 0.03, 9.21], [-10.32, 4.35, 9.4], [-10.32, 2.94, 11.44], [-12.38, 1.56, 11.38], [0.0, 0.0, 13.48], [-10.32, 4.33, 13.48], [-10.32, 2.96, 15.54], [0.0, 1.6, 15.54], [0.0, 0.0, 17.61], [-10.32, 4.33, 17.61], [-10.32, 2.96, 19.67], [0.0, 1.6, 19.67], [0.0, 0.0, 21.74], [-10.32, 4.33, 21.74], [-10.32, 2.96, 23.8], [0.0, 1.6, 23.8], [-12.37, 11.86, 25.87], [-10.34, 4.33, 25.85], [-10.29, 2.91, 27.86], [-12.36, 1.54, 27.98], [-0.29, 0.1, 30.19], [-10.31, 4.07, 30.01], [-10.33, 8.5, 7.74], [-0.0, 7.4, 6.97], [-12.39, 5.96, 9.21], [-10.32, 10.27, 9.4], [-10.32, 8.87, 11.44], [-12.38, 7.49, 11.38], [0.0, 5.93, 13.48], [-10.32, 10.26, 13.48], [-10.32, 8.89, 15.54], [0.0, 7.53, 15.54], [0.0, 5.93, 17.61], [-10.32, 10.26, 17.61], [-10.32, 8.89, 19.67], [0.0, 7.53, 19.67], [0.0, 5.93, 21.74], [-10.32, 10.26, 21.74], [-10.32, 8.89, 23.8], [0.0, 7.53, 23.8], [-0.01, 5.95, 25.91], [-10.3, 10.27, 25.83], [-10.49, 9.09, 27.98], [-12.39, 7.51, 28.0], [-12.04, 6.17, 30.29], [-10.5, 10.33, 30.04], [-5.1, 0.81, 46.78], [-8.81, 1.99, 46.31], [-6.33, 3.18, 43.89], [-7.57, 11.48, 43.87], [-5.1, 0.81, 44.03], [-5.1, 0.81, 41.17], [-8.81, 1.99, 41.17], [-6.33, 3.18, 38.44], [-7.57, 11.48, 38.44], [-5.1, 0.81, 38.44], [-4.79, 0.92, 35.66], [-8.77, 2.03, 35.75], [-6.42, 2.78, 32.76], [-7.47, 11.26, 33.53], [-4.95, 0.8, 33.15], [-0.15, 3.18, 46.78], [-3.86, 4.37, 46.31], [-1.38, 5.56, 43.89], [-2.62, 1.99, 43.87], [-0.15, 3.18, 44.03], [-0.14, 3.18, 41.17], [-3.85, 4.36, 41.17], [-1.38, 5.55, 38.44], [-2.62, 1.99, 38.44], [-0.14, 3.18, 38.44], [-0.17, 3.04, 35.71], [-3.94, 4.41, 35.63], [-1.53, 5.57, 33.17], [-2.28, 1.97, 32.55], [-0.09, 3.18, 33.28], [-2.63, 7.92, 46.78], [-6.33, 9.11, 46.31], [-3.85, 10.3, 43.89], [-5.1, 6.74, 43.87], [-2.62, 7.92, 44.03], [-2.62, 7.92, 41.17], [-6.33, 9.11, 41.17], [-3.86, 10.29, 38.44], [-5.1, 6.73, 38.44], [-2.62, 7.92, 38.44], [-2.68, 7.98, 35.67], [-6.22, 9.05, 35.83], [-3.91, 10.22, 32.83], [-5.36, 6.7, 32.7], [-2.68, 7.92, 33.16], [-10.06, 10.29, 46.78], [-1.38, 11.48, 46.31], [-11.28, 0.81, 43.89], [-0.14, 9.11, 43.87], [-10.05, 10.3, 44.03], [-10.05, 10.29, 41.17], [-1.38, 11.48, 41.17], [-11.29, 0.81, 38.44], [-0.14, 9.11, 38.44], [-10.05, 10.29, 38.44], [-10.3, 10.07, 35.69], [-1.37, 11.45, 35.68], [-10.83, 0.93, 32.87], [-0.31, 9.17, 32.54], [-9.83, 10.29, 33.32], [-7.58, 5.55, 46.78], [-11.29, 6.74, 46.31], [-8.81, 7.93, 43.89], [-10.05, 4.37, 43.87], [-7.58, 5.55, 44.03], [-7.57, 5.55, 41.17], [-11.29, 6.74, 41.17], [-8.81, 7.92, 38.44], [-10.05, 4.36, 38.44], [-7.57, 5.55, 38.44], [-7.61, 5.7, 35.55], [-11.41, 6.69, 35.8], [-9.02, 8.22, 32.13], [-10.16, 4.62, 33.12], [-7.74, 5.93, 33.01]], "largest_force_eV_per_A": 0.017}, "notes_on_the_results": {"warnings": ["The Fermi level has reached r²SCAN's own conduction band, whose carriers hold it back, so the barriers are less sure. The edges are read just behind the relaxed atoms.", "A negative barrier's size isn't reliable, since the edges were corrected after the charge had settled, and the k-mesh misses the band's extremum. It means that there is little or no barrier, and that the other is about the gap.", "Ba₃SnO has few states at its Fermi level, which its faces, strain or doping can therefore move, and it's calculated without spin–orbit coupling."]}, "run_times": ["structure search with the learned potential PET-MAD and D3 (219 atoms): 626 s on 16 vCPUs (AMD EPYC).", "r²SCAN+rVV10 potentials and edges of a bulk crystal in our DFT code (4 atoms): 6 s on 16 vCPUs (AMD EPYC).", "HSE06 band edges of a bulk crystal in our DFT code (4 atoms): 7 s on 16 vCPUs (AMD EPYC).", "r²SCAN+rVV10 relaxation of a slab in our DFT code, 4 runs (144 to 219 atoms): 260 to 4,356 s each on 16 vCPUs (Intel Xeon).", "r²SCAN+rVV10 single point of a slab in our DFT code, 2 runs (219 atoms): 471 to 694 s each on 60 vCPUs (Intel Xeon).", "r²SCAN+rVV10 single point of a slab in our DFT code, 2 runs (144 atoms): 336 to 415 s each on 16 vCPUs (Intel Xeon).", "r²SCAN+rVV10 relaxation of a slab in our DFT code, 2 runs (75 atoms): 410 to 632 s each on 16 vCPUs (Intel Xeon).", "r²SCAN+rVV10 single point of a slab in our DFT code, 2 runs (75 atoms): 395 to 867 s each on 16 vCPUs (Intel Xeon).", "r²SCAN+rVV10 relaxation of a slab in our DFT code (219 atoms): 4,499 s on 60 vCPUs (Intel Xeon).", "r²SCAN+rVV10 single point of a slab in our DFT code (219 atoms): 5,969 s on 60 vCPUs (Intel Xeon)."]}